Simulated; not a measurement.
{"material": "Pm-3m PrHg(111) on P6₃mc BeO(0001)A", "family": "metals on semiconductors and insulators", "design": {"substrate": "BeO", "film": "PrHg", "fit": 1}, "method": "One abrupt interface between two stoichiometric slabs in vacuum, at 0 K, with the film strained to the substrate. Indices are on the axes of each space group's standard setting. Each crystal was relaxed beforehand in r²SCAN+rVV10 in VASP. The learned potential PET-MAD ranked its faces and endings, and with D3 chose the arrangement, and but for magnetic metals and some other magnets set the film's thinning and inner displacements and each slab's far face, which DFT holds as they are. r²SCAN+rVV10 in our DFT code (PAW, 480 eV, dipole correction) relaxed up to 6 Å on each side of the interface, and the same atoms of each slab alone, for up to three pairs of endings. The values are those of the pair with the highest work of separation less the cost of its two cuts, which is the potential's less what the bare slabs gain in DFT. Band edges are those of the unstrained bulk crystals in HSE06, plus any spin–orbit shift from r²SCAN in VASP, lined up by the atoms' potentials in each slab's middle, and followed to the interface along any field there.", "check_against_measurements": {"summary": "The barriers were compared with published measurements on 249 pairs, whatever face was measured and with a pair's two barriers related by its measured gap, and were 0.45 eV off for electrons and 0.53 for holes (root mean square), with the largest misses on wide gaps. Their differences between two substrates under one metal beat predicting none, though for electrons only narrowly without the gaps of over 5 eV, but those between two metals on one substrate didn't: they were 0.44 eV off against 0.38, though 70% of those measured at 0.2 eV or more had the right sign. The works were compared with those of 62 pairs, mostly from liquid drops on ceramics or glass and then raised by 28% (the median by which the solid metals' calculated surface energies exceed their liquids' measured surface tensions), and were 0.76 J/m² too high on average, most of all on nitrides, SiC and diamond, and their differences were worse than predicting none (1.04 against 0.54 J/m²). The dipole is unchecked. Where two metals' barriers were calculated to differ by 0.65 eV or more, the measured difference was typically a third of that, so a ranking of metals is the calculation's, and may not hold in real contacts. The 25 electron barriers that were calculated at 0.6 eV or less, with 1.5 eV or more for holes, were 0.5 eV too low on average. About a fifth of the library was added after this comparison: most of its magnets, ordered alloys and semimetals, every crystal of over 24 atoms, and those with Pr, Nd or a noble gas. Eleven electron barriers with those metals, seven of them Cr's, were then 0.77 eV off, or 0.43 without Cr on BN, which was 2.2 eV too low. Three more were stopped unfinished.", "properties": {"electron barrier": {"bar": "missed, with an error in a change of substrate of 0.63 eV, against a bar of 0.40 and 1.31 for predicting no change", "least_change_taken_as_resolved": "0.65 eV"}, "hole barrier": {"bar": "missed, with an error in a change of substrate of 0.80 eV, against a bar of 0.40 and 1.71 for predicting no change", "least_change_taken_as_resolved": "0.8 eV"}}, "failed": {"a barrier's change between two metals on one substrate": "an error of 0.44 eV, against a bar of 0.40 and 0.38 for predicting no change", "work of separation": "an error in a change of 1.04 J/m², against a bar of 0.45 and 0.54 for predicting no change"}}, "known_limit": "Against measurements of liquid metals on crystals with a gap, this method's works of separation did worse than predicting no change. They are those of ideal, clean faces, and can be many times the measured ones, above all on diamond, SiC and nitrides.", "warnings": ["The 4f electrons of Pr are held in the core, as for a trivalent atom, by pslibrary's PAW files with an added f projector that was set by agreement with VASP.", "Nothing tests how far the two crystals would react in time, or whether this interface could be grown. Other faces, endings or oxygen contents can give very different values."], "caution": "Some of these results are doubtful; see the notes after them.", "substrate": {"formula": "BeO", "space_group": "P6_3mc", "lattice_lengths_A": [2.689, 2.689, 4.366], "face": "(0001)A", "cells_in_the_ending": 4, "outer_planes_before_relaxing": "Be₃, O₄ at 0.5 Å, Be₄ at 2.2 Å, O₄ at 2.7 Å", "on_the_relaxed_bare_face": "each element's outermost atom lies at a depth of 0.0 Å for Be and 0.2 Å for O", "hse06_gap_eV": 9.59, "r2scan_rvv10_gap_without_spin_orbit_coupling_eV": 8.51, "spin_orbit_coupling_included": false, "bare_ionisation_energy_eV": 7.41, "bare_electron_affinity_eV": -2.18}, "film": {"formula": "PrHg", "space_group": "Pm-3m", "lattice_lengths_A": [3.825, 3.825, 3.825], "face": "(111)", "cells_in_the_ending": 1, "outer_planes_before_relaxing": "Pr, Hg at 1.1 Å, Pr at 2.2 Å", "on_the_relaxed_bare_face": "each element's outermost atom lies at a depth of 0.0 Å for Pr and 0.7 Å for Hg", "note": "The lattice lengths are the unstrained crystal's, and the bare levels the strained film's.", "bare_work_function_eV": 2.63}, "fit": "1 cell of PrHg(111) on 4 of BeO(0001)A, with [1-10] along [11-20], in 25.0 Å² and 84 atoms; the film is strained by −0.6% and −0.6% in the plane and +0.7% along its normal", "values": {"electron_barrier_eV": 4.73, "hole_barrier_eV": 4.86, "work_of_separation_J_per_m2": 2.04, "shortest_distance_across_A": 2.46, "interface_dipole_eV": 0.08}, "standard_errors": {"electron_barrier_eV": 0.16, "hole_barrier_eV": 0.16, "interface_dipole_eV": 0.16}, "definitions": {"electron_barrier_eV": "The substrate's conduction edge less the Fermi level.", "hole_barrier_eV": "The Fermi level less the substrate's valence edge.", "work_of_separation_J_per_m2": "The energy to part the interface into two relaxed slabs, with the film still strained.", "shortest_distance_across_A": "The shortest distance between an atom of the substrate and one of the film.", "interface_dipole_eV": "How far joining raises the film's levels against the substrate's, from where a common vacuum level puts them.", "standard_errors": "Rough allowances for tied endings, a field in a slab, charge in r²SCAN's bands or a semimetal's gap on the k-mesh. They aren't statistical, and leave out the method's own error."}, "search": ["the learned potential PET-MAD, with D3's dispersion, relaxed 64 placings of 4 pairs of endings, and has a work of separation of 2.37 J/m² for this one", "BeO(0001)A is made neutral by a partly filled outer plane, and ends, before relaxing and in 4 cells of its face, in Be₃, O₄ at 0.5 Å, Be₄ at 2.2 Å, O₄ at 2.7 Å", "PrHg ends, before relaxing and in one cell of its face, in Pr, Hg at 1.1 Å, Pr at 2.2 Å", "the potential has no spin, and was given La in place of Pr"], "other_endings": ["in the same DFT with PrHg ending in Hg, Pr at 1.1 Å, Hg at 2.2 Å, which ranks 0.57 J/m² behind: electron barrier 4.49 eV, hole barrier 5.10 eV, dipole +1.39 eV and work of separation 1.48 J/m², with a bare work function of 3.70 eV for PrHg and Pr–O nearest across (its joined cell's furthest atom, of Pr, moved 1.17 Å; less sure, for a field in a slab and states deep in a bare slab's gap)", "in the same DFT with BeO ending in O, Be₄ at 1.7 Å, O₄ at 2.2 Å, which ranks 1.40 J/m² behind: electron barrier 2.70 eV, hole barrier 6.89 eV, dipole −0.33 eV and work of separation 1.10 J/m², with a bare ionisation energy of 9.86 eV for BeO and Pr–O nearest across (its joined cell's furthest atom, of Pr, moved 0.53 Å; less sure, for a field in a slab, states deep in a bare slab's gap and a rearranged bare slab)"], "bonding": "shortest distance across 2.46 Å (Pr–O, the film's atom first); contacts within 1.17 times their covalent radii and 0.7 Å of both atoms' shortest: Pr–O 12.0 per nm² at 2.46–2.47 Å, Pr–Be 24.0 per nm² at 3.08–3.09 Å", "structure": {"cell_A": [[5.377, 0.0, 0.0], [-2.689, 4.657, 0.0], [0.0, 0.0, 46.08]], "symbols": "Be O O O O Be Be Be Be O O O O Be Be Be Be O O O O Be Be Be Be O O O O Be Be Be Be O O O O Be Be Be Be O O O O Be Be Be Be O O O O Be Be Be Be O O O O Be Be Be Be O O O O Be Be Be Hg Pr Hg Pr Hg Pr Hg Pr Hg Pr Hg Pr", "substrate_atoms": 72, "positions_from_the_learned_potential_A": [[-1.34, 2.33, 6.9], [4.03, 0.87, 7.47], [2.77, 3.06, 7.47], [1.34, 0.78, 7.62], [-0.08, 3.06, 7.47], [1.34, 3.88, 7.86], [2.6, 1.5, 8.12], [-1.34, 3.99, 8.12], [0.09, 1.5, 8.12], [1.34, 3.88, 9.61], [2.69, 1.55, 9.73], [-1.35, 3.88, 9.73], [-0.0, 1.55, 9.73], [4.03, 0.77, 10.23], [2.68, 3.11, 10.23], [1.34, 0.78, 10.26], [0.01, 3.11, 10.23], [4.03, 0.78, 11.88], [2.69, 3.1, 11.88], [1.34, 0.78, 11.88], [-0.0, 3.1, 11.88], [1.34, 3.88, 12.41], [2.69, 1.55, 12.41], [-1.34, 3.88, 12.41], [-0.0, 1.55, 12.41], [1.34, 3.88, 14.06], [2.69, 1.55, 14.06], [-1.34, 3.88, 14.06], [-0.0, 1.55, 14.06], [4.03, 0.78, 14.6], [2.69, 3.1, 14.6], [1.34, 0.78, 14.6], [-0.0, 3.1, 14.6], [4.03, 0.78, 16.25], [2.69, 3.1, 16.25], [1.34, 0.78, 16.25], [-0.0, 3.1, 16.25], [1.34, 3.88, 16.78], [2.69, 1.55, 16.78], [-1.34, 3.88, 16.78], [-0.0, 1.55, 16.78], [1.34, 3.88, 18.43], [2.69, 1.55, 18.43], [-1.34, 3.88, 18.43], [-0.0, 1.55, 18.43], [4.03, 0.78, 18.96], [2.69, 3.1, 18.96], [1.34, 0.78, 18.96], [-0.0, 3.1, 18.96], [4.03, 0.78, 20.61], [2.69, 3.1, 20.61], [1.34, 0.78, 20.61], [-0.0, 3.1, 20.61], [1.34, 3.88, 21.14], [2.69, 1.55, 21.14], [-1.34, 3.88, 21.14], [-0.0, 1.55, 21.14], [1.34, 3.88, 22.83], [2.69, 1.55, 22.81], [-1.35, 3.87, 22.81], [-0.01, 1.55, 22.82], [4.03, 0.76, 23.33], [2.67, 3.11, 23.34], [1.34, 0.77, 23.24], [0.01, 3.11, 23.34], [4.03, 0.82, 25.03], [2.73, 3.08, 25.03], [1.34, 0.78, 24.92], [-0.05, 3.08, 25.03], [2.69, 1.55, 25.33], [-1.35, 3.87, 25.35], [-0.01, 1.55, 25.33], [4.01, 2.33, 39.18], [1.32, 0.78, 38.29], [1.32, 3.88, 37.21], [4.01, 2.33, 35.96], [1.33, 0.79, 34.89], [1.33, 3.89, 33.69], [4.02, 2.34, 32.58], [1.34, 0.78, 31.42], [1.33, 3.89, 30.32], [4.02, 2.33, 29.12], [1.33, 0.77, 27.98], [1.34, 3.88, 26.88]], "relaxed_positions_A": [[-1.34, 2.33, 6.9], [4.03, 0.87, 7.47], [2.77, 3.06, 7.47], [1.34, 0.78, 7.62], [-0.08, 3.06, 7.47], [1.34, 3.88, 7.86], [2.6, 1.5, 8.12], [-1.34, 3.99, 8.12], [0.09, 1.5, 8.12], [1.34, 3.88, 9.61], [2.69, 1.55, 9.73], [-1.35, 3.88, 9.73], [-0.0, 1.55, 9.73], [4.03, 0.77, 10.23], [2.68, 3.11, 10.23], [1.34, 0.78, 10.26], [0.01, 3.11, 10.23], [4.03, 0.78, 11.88], [2.69, 3.1, 11.88], [1.34, 0.78, 11.88], [0.0, 3.1, 11.88], [1.34, 3.88, 12.41], [2.69, 1.55, 12.41], [-1.34, 3.88, 12.41], [0.0, 1.55, 12.41], [1.34, 3.88, 14.06], [2.69, 1.55, 14.06], [-1.34, 3.88, 14.06], [0.0, 1.55, 14.06], [4.03, 0.78, 14.6], [2.69, 3.1, 14.6], [1.34, 0.78, 14.6], [0.0, 3.1, 14.6], [4.03, 0.78, 16.25], [2.69, 3.1, 16.25], [1.34, 0.78, 16.25], [0.0, 3.1, 16.25], [1.34, 3.88, 16.78], [2.69, 1.55, 16.78], [-1.34, 3.88, 16.78], [0.0, 1.55, 16.78], [1.34, 3.88, 18.43], [2.69, 1.55, 18.43], [-1.34, 3.88, 18.43], [0.0, 1.55, 18.43], [4.03, 0.78, 18.96], [2.69, 3.1, 18.96], [1.34, 0.78, 18.96], [0.0, 3.1, 18.96], [4.03, 0.78, 20.61], [2.69, 3.1, 20.61], [1.34, 0.78, 20.61], [0.0, 3.1, 20.61], [1.34, 3.88, 21.14], [2.69, 1.55, 21.14], [-1.34, 3.88, 21.14], [0.0, 1.55, 21.14], [1.34, 3.88, 22.8], [2.69, 1.56, 22.78], [-1.35, 3.88, 22.78], [-0.01, 1.56, 22.78], [4.03, 0.76, 23.36], [2.67, 3.11, 23.36], [1.34, 0.78, 23.26], [0.01, 3.11, 23.36], [4.03, 0.83, 25.0], [2.73, 3.08, 25.0], [1.34, 0.78, 24.88], [-0.05, 3.08, 25.0], [2.69, 1.55, 25.37], [-1.34, 3.88, 25.37], [-0.0, 1.55, 25.36], [4.04, 2.31, 39.03], [1.36, 0.76, 38.14], [1.36, 3.86, 37.06], [4.05, 2.31, 35.81], [1.36, 0.76, 34.73], [1.36, 3.87, 33.54], [4.05, 2.32, 32.43], [1.36, 0.76, 31.37], [1.37, 3.86, 30.24], [4.04, 2.32, 29.12], [1.35, 0.77, 27.89], [1.35, 3.88, 26.87]], "largest_force_eV_per_A": 0.03}, "notes_on_the_results": {"warnings": ["The slab of BeO carries a field, by which its levels are put 1.03 eV higher at the interface than in its middle. The values are less sure for that.", "Alone, the slab of BeO has states deep in its gap, as a face that isn't fully reconstructed does. Its bare levels, the dipole and the work may therefore be far from a real surface's, and so may the line-up where the crystals hardly bond."]}, "run_times": ["structure search with the learned potential PET-MAD and D3 (84 atoms): 220 s on 16 vCPUs (AMD EPYC).", "r²SCAN+rVV10 potentials and edges of a bulk crystal in our DFT code (4 atoms): 3 s on 16 vCPUs (AMD EPYC).", "HSE06 band edges of a bulk crystal in our DFT code (4 atoms): 4 s on 16 vCPUs (AMD EPYC).", "r²SCAN+rVV10 relaxation of a slab in our DFT code (84 atoms): 823 s on 16 vCPUs (Intel Xeon).", "r²SCAN+rVV10 single point of a slab in our DFT code, 6 runs (12 to 84 atoms): 35 to 151 s each on 16 vCPUs (Intel Xeon).", "r²SCAN+rVV10 relaxation of a slab in our DFT code, 5 runs (12 to 84 atoms): 41 to 313 s each on 16 vCPUs (Intel Xeon).", "r²SCAN+rVV10 relaxation of a slab in our DFT code (84 atoms): 2,049 s on 16 vCPUs (Intel Xeon).", "r²SCAN+rVV10 single point of a slab in our DFT code (84 atoms): 1,508 s on 16 vCPUs (Intel Xeon)."]}